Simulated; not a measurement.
{"formula": "HfNi6Al", "space_group": "P4/mmm", "property": "orbital make-up of the electronic states", "method": {"name": "r²SCAN, with Löwdin's projections of the states", "program": "our DFT code", "known_error": "In our tests on 61 crystals, our DFT code and VASP agreed within 0.05 eV on a centre and 1 point on a share nine times in ten, but another choice of orbitals often changes a share by 10 to 60% of itself, and typically moves a centre by 0.1 eV, or by 0.3 for an early metal's d and 0.7 for a metal's p."}, "notes": ["Our DFT code projects the states on free atoms' orbitals, made orthogonal by Löwdin's method, and our own script averages over energy, so counts and shares are approximate.", "A shell's centre is the mean energy of the middle 80% of its filled states, over all its element's atoms, and its marks are the means around their 10% and 90% points. Its count includes its share of the bonds, so a formally empty shell has one too.", "Energies are from the Fermi level, and states are counted down to −12 eV, or −17 for Hf 5d and Al 3p. A shell may have gaps between its marks, so its centre is a mean and needn't be a level. Weight in a distant band can pull a mark far out, and the centre too.", "Densities of states are of both spins, and are converged to about 5%, except beside narrow peaks and in dips. Those at the Fermi level are averaged over about 0.1 eV, so beside a steep edge they take in its tail.", "The rest of the states lies in shells that aren't named, such as most elements' outer s, or in no orbital, as between the atoms. Most metals' empty p shells aren't projected on, so their neighbours' counts and shares take in part of that weight.", "These states are calculated without spin–orbit coupling, which would split Hf 5d."], "caution": "The crystal's structure or ground state is in some doubt; see the notes after the results.", "values": {"filled_shells": {"Hf 5d": {"electrons_per_atom": 3.3, "centre_eV": -3.18, "lower_mark_eV": -5.0, "upper_mark_eV": -1.2}, "Ni 3d": {"electrons_per_atom": 8.9, "centre_eV": -1.97, "lower_mark_eV": -3.7, "upper_mark_eV": -0.7}, "Al 3p": {"electrons_per_atom": 2.5, "centre_eV": -4.28, "lower_mark_eV": -7.0, "upper_mark_eV": -1.7}}, "states_at_the_fermi_level_per_eV_per_atom": 0.52, "mean_states_per_eV_per_atom_in_ranges_from_the_fermi_level": {"−1.5 to 0 eV": 1.84, "−0.3 to 0 eV": 0.74, "0 to 0.3 eV": 0.33, "0 to 1.5 eV": 0.45}, "shares_at_the_fermi_level_percent": {"Ni 3d": 89, "Hf 5d": 3, "Al 3p": 2, "the rest": 6}, "states_at_the_fermi_level_per_eV_per_atom_of_its_element": {"Hf 5d": 0.11, "Ni 3d": 0.62, "Al 3p": 0.073}}, "structure": {"cell": {"a": 3.644, "c": 7.084}, "sites": [["Hf", "1a", 0, 0, 0], ["Ni", "1c", 0.5, 0.5, 0], ["Ni", "1d", 0.5, 0.5, 0.5], ["Ni", "4i", 0, 0.5, 0.2641], ["Al", "1b", 0, 0, 0.5]], "relaxed_in": "r²SCAN", "starting_structure": "a guess, made by putting other elements into another crystal's structure, and relaxing or resizing it with learned potentials"}, "ground_state": {"method": "r²SCAN", "program": "our DFT code", "energy_above_hull_meV_per_atom": 7, "magnetic_order": "ferromagnetic"}, "notes_on_the_results": {"notes": ["Within 1.5 eV of the Fermi level the density of states, per eV and atom and averaged over about 0.1 eV, is highest (2.88) at −1.45 eV. Within 1.5 eV of the Fermi level it is lowest (0.18) at +0.60 eV.", "The remaining notes are on the crystal's structure and ground state.", "DFT often gives a metal weak moments that the real one lacks, so this one's may not be real."]}, "run_times": {"this_property": ["Our DFT code, r²SCAN single point with density of states (8 atoms, 500 k-points, 3,240-point k-mesh for the density of states, spin-polarised): 43 s on 16 vCPUs (AMD EPYC)."]}}